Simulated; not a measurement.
{"material": "P-6m2 InSe(0001) on Fm-3m K₂PdCl₆(111)", "family": "junctions of semiconductors and insulators", "design": {"substrate": "K2PdCl6", "film": "InSe P-6m2", "fit": 1}, "method": "One abrupt interface between two stoichiometric slabs in vacuum, at 0 K, with the film strained to the substrate. Indices are on the axes of each space group's standard setting. Each crystal was relaxed beforehand in r²SCAN+rVV10 in VASP. The learned potential PET-MAD ranked its faces and endings, and with D3 chose the arrangement, and but for magnetic metals and some other magnets set the film's thinning and inner displacements and each slab's far face, which DFT holds as they are. r²SCAN+rVV10 in our DFT code (PAW, 480 eV, dipole correction) relaxed up to 6 Å on each side of the interface, and the same atoms of each slab alone, for up to three pairs of endings. The values are those of the pair with the highest work of separation less the cost of its two cuts, which is the potential's less what the bare slabs gain in DFT. Band edges are those of the unstrained bulk crystals in HSE06, plus any spin–orbit shift from r²SCAN in VASP, lined up by the atoms' potentials in each slab's middle, and followed to the interface along any field there.", "check_against_measurements": {"summary": "The valence offsets were compared with published measurements on 103 pairs, whatever face was measured, and the conduction offsets on 40, many of them derived from measured gaps. They were 0.91 and 0.93 eV off (root mean square). Half of the valence offsets were within 0.38 eV, but 19 missed by over 1 eV, and the worst by 3.9 eV. Sorted afterwards, those with a face that is said to be made neutral by a partly filled plane, or with a warning of a field, did no better than predicting no change, and those with a gap of over 6 eV were about 1.2 eV off. The work and the dipole are unchecked. About a fifth of the library was added after this comparison: most of its magnets, ordered alloys and semimetals, every crystal of over 24 atoms, and those with Pr, Nd or a noble gas.", "properties": {"valence offset": {"bar": "missed, with a mean error in a change of 0.92 eV, against a bar of 0.35 and 1.76 for predicting no change", "least_change_taken_as_resolved": "0.95 eV"}, "conduction offset": {"bar": "missed, with a mean error in a change of 0.70 eV, against a bar of 0.35 and 1.42 for predicting no change", "least_change_taken_as_resolved": "0.95 eV"}}}, "known_limit": "Our DFT code often warns that a k-mesh, which is shifted off Γ, lacks the crystal's symmetry. For 107 bulk crystals with that warning, the HSE06 gaps were within 0.1 eV of VASP's. Its effect on the slabs is untested.", "warnings": ["Nothing tests how far the two crystals would react in time, or whether this interface could be grown. Other faces, endings or oxygen contents can give very different values."], "caution": "Some of these results are doubtful; see the notes after them.", "substrate": {"formula": "K2PdCl6", "space_group": "Fm-3m", "lattice_lengths_A": [9.62, 9.62, 9.62], "face": "(111)", "cells_in_the_ending": 1, "outer_planes_before_relaxing": "KCl₃, Pd at 1.4 Å, KCl₃ at 2.7 Å", "on_the_relaxed_bare_face": "each element's outermost atom lies at a depth of 0.0 Å for Cl, 0.2 Å for K and 1.3 Å for Pd", "hse06_gap_eV": 2.14, "r2scan_rvv10_gap_without_spin_orbit_coupling_eV": 1.23, "spin_orbit_coupling_included": true, "bare_ionisation_energy_eV": 7.71, "bare_electron_affinity_eV": 5.57}, "film": {"formula": "InSe", "space_group": "P-6m2", "lattice_lengths_A": [4.026, 4.026, 16.891], "face": "(0001)", "cells_in_the_ending": 1, "outer_planes_before_relaxing": "Se, In at 1.3 Å", "on_the_relaxed_bare_face": "each element's outermost atom lies at a depth of 0.0 Å for Se and 1.3 Å for In", "note": "The lattice lengths are the unstrained crystal's, and the bare levels the strained film's.", "hse06_gap_eV": 1.1, "r2scan_rvv10_gap_without_spin_orbit_coupling_eV": 0.79, "spin_orbit_coupling_included": true, "bare_ionisation_energy_eV": 5.62, "bare_electron_affinity_eV": 4.52}, "fit": "3 cells of InSe(0001) on 1 of K₂PdCl₆(111), with [1-100] along [10-1], in 40.1 Å² and 84 atoms; the film is strained by −2.5% and −2.5% in the plane and +1.8% along its normal", "values": {"valence_offset_eV": 1.89, "conduction_offset_eV": 0.86, "work_of_separation_J_per_m2": 0.25, "shortest_distance_across_A": 3.4, "interface_dipole_eV": -0.19, "alignment": "staggered (type II), with the lower conduction edge in K₂PdCl₆ and the higher valence edge in InSe"}, "standard_errors": {"valence_offset_eV": 0.2, "conduction_offset_eV": 0.2, "interface_dipole_eV": 0.2}, "definitions": {"valence_offset_eV": "The film's valence edge less the substrate's.", "conduction_offset_eV": "The film's conduction edge less the substrate's.", "work_of_separation_J_per_m2": "The energy to part the interface into two relaxed slabs, with the film still strained.", "shortest_distance_across_A": "The shortest distance between an atom of the substrate and one of the film.", "interface_dipole_eV": "How far joining raises the film's levels against the substrate's, from where a common vacuum level puts them.", "standard_errors": "Rough allowances for tied endings, a field in a slab, charge in r²SCAN's bands or a semimetal's gap on the k-mesh. They aren't statistical, and leave out the method's own error."}, "search": ["the learned potential PET-MAD, with D3's dispersion, relaxed 32 placings, and has a work of separation of 0.27 J/m² for this one", "K₂PdCl₆ ends, before relaxing and in one cell of its face, in KCl₃, Pd at 1.4 Å, KCl₃ at 2.7 Å", "InSe ends, before relaxing and in one cell of its face, in Se, In at 1.3 Å"], "other_endings": [], "bonding": "shortest distance across 3.40 Å (Se–K, the film's atom first); contacts within 1.17 times their covalent radii and 0.7 Å of both atoms' shortest: Se–K 2.5 per nm² at 3.40 Å", "structure": {"cell_A": [[6.802, 0.0, 0.0], [-3.401, 5.891, 0.0], [0.0, 0.0, 67.2]], "symbols": "K Cl Cl Cl Pd Cl Cl Cl K K Cl Cl Cl Pd Cl Cl Cl K K Cl Cl Cl Pd Cl Cl Cl K K Cl Cl Cl Pd Cl Cl Cl K Se In In Se Se In In Se Se In In Se Se In In Se Se In In Se Se In In Se Se In In Se Se In In Se Se In In Se Se In In Se Se In In Se Se In In Se", "substrate_atoms": 36, "positions_from_the_learned_potential_A": [[0.01, 3.92, 6.94], [5.16, 0.95, 6.74], [3.4, 3.99, 6.74], [1.65, 0.95, 6.74], [-3.39, 5.89, 8.06], [-1.77, 4.95, 9.43], [0.0, 1.88, 9.43], [1.78, 4.95, 9.43], [3.41, 1.96, 9.51], [-3.4, 5.89, 12.3], [1.76, 2.91, 12.34], [3.4, 0.07, 12.34], [5.04, 2.91, 12.34], [3.4, 1.96, 13.69], [5.04, 1.02, 15.03], [3.4, 3.86, 15.03], [1.76, 1.02, 15.03], [-0.0, 3.93, 15.07], [3.4, 1.96, 17.85], [-1.64, 4.88, 17.9], [-0.0, 2.03, 17.9], [1.64, 4.88, 17.9], [-0.0, 3.93, 19.24], [1.64, 2.98, 20.58], [-0.0, 5.82, 20.58], [-1.64, 2.98, 20.58], [-3.4, 5.89, 20.63], [-0.01, 3.93, 23.37], [5.15, 0.95, 23.52], [3.39, 4.04, 23.48], [1.6, 0.97, 23.48], [-0.01, 0.01, 24.87], [-1.73, 4.95, 26.18], [-0.01, 1.91, 26.22], [1.76, 4.93, 26.22], [3.36, 2.0, 25.89], [-1.06, 1.93, 60.46], [1.2, 5.85, 59.14], [1.19, 5.86, 56.36], [-1.07, 1.93, 55.04], [3.46, 1.93, 51.87], [-1.08, 1.93, 50.55], [-1.08, 1.93, 47.76], [3.46, 1.93, 46.44], [-1.07, 1.93, 43.27], [1.19, 5.85, 41.95], [1.19, 5.86, 39.17], [-1.07, 1.93, 37.85], [3.46, 1.93, 34.67], [-1.07, 1.93, 33.35], [-1.04, 1.92, 30.57], [3.46, 1.93, 29.31], [2.34, 3.89, 60.46], [1.2, 1.93, 59.14], [1.19, 1.93, 56.36], [2.33, 3.9, 55.04], [0.06, 3.89, 51.87], [2.33, 3.89, 50.55], [2.33, 3.9, 47.76], [0.06, 3.9, 46.44], [2.33, 3.89, 43.27], [1.19, 1.93, 41.95], [1.19, 1.93, 39.17], [2.33, 3.9, 37.85], [0.06, 3.89, 34.67], [2.33, 3.89, 33.35], [2.32, 3.93, 30.57], [0.07, 3.89, 29.24], [-1.06, 5.85, 60.46], [-2.2, 3.89, 59.14], [-2.21, 3.9, 56.36], [-1.07, 5.86, 55.04], [-3.34, 5.86, 51.87], [-1.08, 5.85, 50.55], [-1.08, 5.86, 47.76], [-3.34, 5.86, 46.44], [-1.07, 5.86, 43.27], [-2.21, 3.89, 41.95], [-2.21, 3.9, 39.17], [-1.07, 5.86, 37.85], [-3.34, 5.86, 34.67], [-1.07, 5.85, 33.35], [-1.09, 5.82, 30.57], [-3.34, 5.86, 29.25]], "relaxed_positions_A": [[0.01, 3.92, 6.94], [5.16, 0.95, 6.74], [3.4, 3.99, 6.74], [1.65, 0.95, 6.74], [-3.39, 5.89, 8.06], [-1.77, 4.95, 9.43], [0.0, 1.88, 9.43], [1.78, 4.95, 9.43], [3.41, 1.96, 9.51], [-3.4, 5.89, 12.3], [1.76, 2.91, 12.34], [3.4, 0.07, 12.34], [5.04, 2.91, 12.34], [3.4, 1.96, 13.69], [5.04, 1.02, 15.03], [3.4, 3.86, 15.03], [1.76, 1.02, 15.03], [0.0, 3.93, 15.07], [3.4, 1.96, 17.85], [-1.64, 4.88, 17.9], [0.0, 2.03, 17.9], [1.64, 4.88, 17.9], [0.0, 3.93, 19.24], [1.64, 2.98, 20.58], [0.0, 5.82, 20.58], [-1.64, 2.98, 20.58], [-3.4, 5.89, 20.63], [-0.01, 3.94, 23.42], [5.15, 0.95, 23.49], [3.39, 4.02, 23.46], [1.61, 0.97, 23.46], [-0.01, 0.01, 24.85], [-1.73, 4.94, 26.15], [-0.0, 1.92, 26.18], [1.75, 4.93, 26.18], [3.38, 1.98, 25.9], [-1.06, 1.93, 60.46], [1.2, 5.86, 59.14], [1.19, 5.86, 56.35], [-1.07, 1.93, 55.03], [3.46, 1.93, 51.86], [-1.07, 1.93, 50.54], [-1.07, 1.93, 47.76], [3.46, 1.93, 46.44], [-1.07, 1.93, 43.27], [1.19, 5.86, 41.95], [1.19, 5.86, 39.16], [-1.07, 1.93, 37.84], [3.46, 1.93, 34.67], [-1.07, 1.93, 33.35], [-1.05, 1.93, 30.57], [3.46, 1.93, 29.29], [2.34, 3.89, 60.46], [1.2, 1.93, 59.14], [1.19, 1.93, 56.35], [2.33, 3.9, 55.03], [0.06, 3.89, 51.86], [2.33, 3.89, 50.54], [2.33, 3.9, 47.76], [0.06, 3.9, 46.44], [2.33, 3.89, 43.27], [1.19, 1.93, 41.95], [1.19, 1.93, 39.16], [2.33, 3.9, 37.84], [0.06, 3.89, 34.67], [2.32, 3.89, 33.35], [2.31, 3.92, 30.57], [0.06, 3.89, 29.22], [-1.06, 5.85, 60.46], [-2.2, 3.89, 59.14], [-2.21, 3.9, 56.35], [-1.07, 5.86, 55.03], [-3.34, 5.86, 51.86], [-1.07, 5.86, 50.54], [-1.07, 5.86, 47.76], [-3.34, 5.86, 46.44], [-1.07, 5.86, 43.27], [-2.21, 3.89, 41.95], [-2.21, 3.9, 39.16], [-1.07, 5.86, 37.84], [-3.34, 5.86, 34.67], [-1.07, 5.85, 33.35], [-1.09, 5.83, 30.57], [-3.34, 5.86, 29.25]], "largest_force_eV_per_A": 0.018}, "notes_on_the_results": {"warnings": ["In r²SCAN's narrower gaps the two crystals' bands overlap, so charge that passes between them may make the offsets too small."]}, "run_times": ["structure search with the learned potential PET-MAD and D3 (84 atoms): 174 s on 16 vCPUs (AMD EPYC).", "r²SCAN+rVV10 potentials and edges of a bulk crystal in our DFT code, 2 runs (8 to 9 atoms): 6 to 7 s each on 16 vCPUs (AMD EPYC).", "HSE06 band edges of a bulk crystal in our DFT code, 2 runs (8 to 9 atoms): 10 s each on 16 vCPUs (AMD EPYC).", "r²SCAN+rVV10 relaxation of a slab in our DFT code, 3 runs (36 to 84 atoms): 30 to 319 s each on 16 vCPUs (Intel Xeon).", "r²SCAN+rVV10 single point of a slab in our DFT code, 3 runs (36 to 84 atoms): 37 to 127 s each on 16 vCPUs (AMD EPYC, Intel Xeon)."]}